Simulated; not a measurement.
{"property": "local vibrational modes of a defect", "host": "α-quartz SiO₂", "formula": "SiO2", "defect": "P on a site of Si paired with an interstitial H", "symbol": "P_Si–H_i", "charge": "0", "space_group_of_the_host": "P3_221", "series": ["Local modes of an interstitial H paired with another defect, in α-quartz SiO₂", "Local modes of P_Si–H_i in α-quartz SiO₂, by charge", "Local modes of P_Si–H_i(0) across hosts"], "method": "Every value is calculated by DFT, and not measured, in the plane-wave PAW program VASP 6.6.1, and is in the meta-GGA r²SCAN unless it's under another method's name. The cell has 72 sites, on the lattice of r²SCAN in our DFT code, with one mean-value k-point, a cutoff of 500 eV and the PAW files H_GW, O_GW_new, P_GW and Si. Each run began with a rough one in PBEsol. The form and spin that it starts from were the lowest at this charge in HSE06, in a search of many sites, shapes and spins in our DFT code, on an earlier build, in which this charge is stable for some Fermi levels. That leaves out states whose carrier spreads into the host's bands. Such a search misses a lower form in about 4% of cases. r²SCAN relaxed that start, and moved each light atom (H#2 and P#1) by ±0.02 Å along three axes. The other force constants began as the perfect supercell's in r²SCAN, with guessed springs for new bonds. Those that a local mode needs were then calculated, by further moves along it, until at least 95% of it lay along calculated moves. That analysis is by our own code. To compare methods, the screened hybrid HSE06 and the GGAs PBEsol and RPBE were each set to relax the defect in that cell, and to move it there along the highest of those modes, up to three (only the highest of a degenerate set), allowing for a small change in their shape. All keep that one lattice. Each method's own would change its values. A stretch's anharmonic levels solve Schrödinger's equation on r²SCAN's curve along that mode alone. That leaves out its coupling to bends, rotation and the neighbours' own motion, which matters most for H between two atoms or in a strong hydrogen bond. There is no dispersion term, spin–orbit coupling, temperature or zero-point expansion of the lattice.", "lab_check": "For modes of H, r²SCAN passed a check against 43 measured lines, mostly stretches, in Si, Ge, III–V and II–VI compounds and oxides. Taking the anharmonic fundamental where one is given, it was 3.3% off on average and 12% at worst, and its changes between defects in one host were 15% off, with the right sign in all 61 that were over 3%. Ten of those stretches have only a harmonic value, which was 5% too high on average. With the same anharmonic shifts, HSE06 was about 4% off (mostly too high), PBEsol 6% (mostly too low) and RPBE 3%. For modes of heavier atoms, r²SCAN passed a check against 45 measured lines in semiconductors, with none in an oxide. It found no mode for one. Its harmonic values of the rest were 2.0% off on average and 9% at worst, and its changes between defects in one host were 8% off, with the right sign in 269 of the 270 that were over 3%. HSE06 was about 2% off, and PBEsol and RPBE 3 to 4% too low. Over both H and heavier atoms, 45 isotope shifts were 4.6% off. Most of the measured lines were read in abstracts, reviews and tables, and no mode in a gap of the host's bands was among them.", "known_error": "In 95 defects in oxides, nitrides and other crystals with wide gaps, a cell of about twice this size changed local modes by 0.5% on average and 2.6% at most, but for one that relaxed otherwise. A 2×2×2 k-mesh changed those of about 120 defects by 0.2% on average and 3% at most. Harder PAW files at 950 eV changed 115 defects' modes by 0.5% on average and 7% at most. Moving every atom changed three defects' by at most 0.2%. A mode near a band's edge can count as local in one cell and not in another, and one can be missed if it's weakly localised, above all in a gap, or if it lies mostly on a displaced neighbour. Under 1,000 cm⁻¹ HSE06's values, which come from its forces, are now and then rough. ", "definitions": "A local mode here lies outside the perfect crystal's phonon bands (over 1% above their top, or in a gap and 2.5% clear of them), and has at least 30% of its kinetic energy on the light atoms and their neighbours. The defect's other atoms may have modes of their own, which are given apart, and only where they were calculated and lie over 2% above the bands. The point group is that of the atoms within about 3 Å of the defect, to 0.05 Å. Modes that it makes degenerate are given as one, at their mean, since the cell's shape and its k-points can split them, and can lower the point group too. Wavenumbers are harmonic unless they're called anharmonic, and are for each element's commonest isotope. Whether a mode shows in infrared absorption or Raman scattering isn't calculated. A light atom's force constants and own wavenumbers are with every other atom held, along its three principal axes, and aren't lines of a spectrum. Its quartiles are those of the wavenumbers among which its kinetic energy along that axis is shared once all atoms move. Inside the host's bands these are rough, since they rest mostly on the perfect crystal's force constants, and are no sharp lines. A small v is a vacancy.", "structure_in_r²SCAN": {"shape": "One P lies 0.37 Å from a 4-fold site of Si, with 1 H at 1.40 Å and 4 O at 1.60 to 1.67 Å. One H lies between the sites, with 1 P at 1.40 Å and 5 O at 2.06 to 2.43 Å. Those two atoms are 1.40 Å apart.", "point_group": "C1", "atoms_Å": {"P#1": "0.000 0.000 0.000", "H#2": "0.298 -1.267 0.522", "O#3": "-1.163 0.068 1.097", "O#4": "1.373 0.637 0.529", "O#5": "0.029 -0.663 -1.492", "O#6": "-0.477 1.451 -0.673", "Si#7": "0.946 -1.931 -1.983", "Si#8": "-1.380 2.167 -1.804", "Si#9": "2.381 0.095 1.707", "Si#10": "-2.637 0.166 1.718"}, "largest_force_left_eV/Å": 0.009}, "electrons_in_r²SCAN": {"net_spin_μB": 0, "least_gap_within_one_spin_at_the_k_point_eV": 6.26, "energies_of_other_net_spins_above_it_unrelaxed_eV": {"2 μB": 6.74}}, "top_of_the_host's_phonon_bands_in_r²SCAN": "1226 cm⁻¹, from the force constants of a perfect cell of 144 sites. Those lack the long-range field of the longest longitudinal optical waves, which may lie higher, or in a gap. Without that field a gap among the optical bands can also close, and a mode in it then isn't listed.", "local_modes": [{"r²SCAN_wavenumber_cm⁻¹": 2442, "degeneracy": 1, "lies": "99% above the host's phonon bands", "motion": "It mainly stretches P#1–H#2.", "shares_of_its_kinetic_energy": {"H#2": 0.97, "P#1": 0.03}, "moves_for_a_longest_of_1": {"H#2": "0.24 -0.90 0.36"}, "changes_of_bonds_with_those_moves": {"P#1–H#2": 1.03}, "direction_of_H#2's_move": "69° from the c axis", "isotopes_in_r²SCAN": [{"change": "D in place of H at H#2", "wavenumber_cm⁻¹": 1753, "shift_cm⁻¹": -689.0, "ratio_of_H's_to_D's": 1.393}], "anharmonic_in_r²SCAN": {"fundamental_cm⁻¹": 2359, "change_from_the_harmonic_%": -3.4, "first_overtone_cm⁻¹": 4638, "fundamental_with_D_cm⁻¹": 1709, "ratio_of_H's_to_D's": 1.38, "change_in_P#1–H#2_in_Å_and_energy_in_eV": ["-0.302 1.669", "-0.151 0.317", "0.000 0.000", "0.151 0.193", "0.302 0.619", "0.454 1.142"]}, "by_method_cm⁻¹": {"r²SCAN": 2442, "HSE06": 2467, "PBEsol": 2363, "RPBE": 2423}, "methods'_range_as_%_of_their_mean": 4.3}, {"r²SCAN_wavenumber_cm⁻¹": 1438, "degeneracy": 1, "lies": "17% above the host's phonon bands", "motion": "H#2 moves across its bond to P#1: a bend, or wag.", "shares_of_its_kinetic_energy": {"H#2": 0.91, "O#3": 0.06}, "moves_for_a_longest_of_1": {"H#2": "0.34 -0.27 -0.90", "O#3": "-0.06 0.02 0.02"}, "direction_of_H#2's_move": "26° from the c axis", "isotopes_in_r²SCAN": [{"change": "D in place of H at H#2", "no_value": "It then mixes with other modes, or no longer counts as local."}, {"change": "¹⁸O in place of ¹⁶O at O#3", "wavenumber_cm⁻¹": 1434, "shift_cm⁻¹": -4.2}], "by_method_cm⁻¹": {"r²SCAN": 1438, "HSE06": 1421, "PBEsol": 1354, "RPBE": 1392}, "methods'_range_as_%_of_their_mean": 6.0}, {"r²SCAN_wavenumber_cm⁻¹": 1256, "degeneracy": 1, "lies": "2% above the host's phonon bands, but so near them that the longest longitudinal optical waves, which the cell lacks, may reach it", "motion": "H#2 moves across its bond to P#1: a bend, or wag.", "shares_of_its_kinetic_energy": {"H#2": 0.83, "O#3": 0.09, "O#4": 0.03}, "moves_for_a_longest_of_1": {"H#2": "0.89 0.36 0.30", "O#3": "-0.06 0.02 0.04"}, "direction_of_H#2's_move": "73° from the c axis", "isotopes_in_r²SCAN": [{"change": "D in place of H at H#2", "no_value": "It then mixes with other modes, or no longer counts as local."}, {"change": "¹⁸O in place of ¹⁶O at O#3", "wavenumber_cm⁻¹": 1251, "shift_cm⁻¹": -4.6}], "by_method_cm⁻¹": {"r²SCAN": 1256, "HSE06": 1273, "PBEsol": 1182, "RPBE": 1201}, "methods'_range_as_%_of_their_mean": 7.3}, {"r²SCAN_wavenumber_cm⁻¹": 1018, "degeneracy": 1, "lies": "in the gap between the host's phonon bands, from 861 to 1062 cm⁻¹", "shares_of_its_kinetic_energy": {"O#3": 0.28, "O#6": 0.15, "O#4": 0.1, "O#5": 0.07, "Si#10": 0.07, "P#1": 0.06, "Si#8": 0.05, "H#2": 0.04}, "moves_for_a_longest_of_1": {"P#1": "0.19 0.00 -0.09", "H#2": "-0.91 -0.06 0.41", "O#3": "-0.54 0.02 0.31", "O#4": "-0.29 0.08 -0.23", "O#5": "-0.14 0.25 0.13", "O#6": "0.26 -0.27 0.25", "Si#7": "0.06 -0.08 -0.04", "Si#8": "-0.10 0.11 -0.13", "Si#9": "0.07 -0.02 0.08", "Si#10": "0.22 0.01 -0.09"}, "changes_of_bonds_with_those_moves": {"P#1–O#3": 0.81, "P#1–O#4": -0.42, "P#1–O#5": -0.3, "P#1–O#6": -0.39}, "isotopes_in_r²SCAN": [{"change": "D in place of H at H#2", "no_value": "It then mixes with other modes, or no longer counts as local."}]}, {"r²SCAN_wavenumber_cm⁻¹": 957, "degeneracy": 1, "lies": "in the gap between the host's phonon bands, from 861 to 1062 cm⁻¹", "motion": "It mainly stretches O#4–P#1.", "shares_of_its_kinetic_energy": {"O#4": 0.41, "O#5": 0.21, "P#1": 0.1, "Si#9": 0.07, "O#6": 0.06, "Si#7": 0.04, "Si#8": 0.02}, "moves_for_a_longest_of_1": {"P#1": "-0.23 -0.15 -0.21", "H#2": "0.54 0.27 0.33", "O#3": "-0.03 0.05 0.01", "O#4": "0.81 0.02 0.58", "O#5": "-0.25 0.53 0.39", "O#6": "0.15 -0.30 0.18", "Si#7": "0.11 -0.19 -0.09", "Si#8": "-0.09 0.09 -0.12", "Si#9": "-0.20 0.04 -0.23"}, "changes_of_bonds_with_those_moves": {"P#1–O#4": 1.23, "P#1–O#5": -0.83, "P#1–O#6": -0.39}}, {"r²SCAN_wavenumber_cm⁻¹": 931, "degeneracy": 1, "lies": "in the gap between the host's phonon bands, from 861 to 1062 cm⁻¹", "motion": "It's mostly a motion of other atoms, with under a tenth of its kinetic energy on H#2 and P#1.", "shares_of_its_kinetic_energy": {"O#5": 0.35, "O#6": 0.25, "Si#7": 0.13, "Si#8": 0.11, "O#4": 0.06}, "moves_for_a_longest_of_1": {"P#1": "-0.11 -0.05 0.10", "H#2": "-0.17 -0.09 -0.16", "O#3": "-0.12 0.09 -0.01", "O#4": "0.33 0.14 0.19", "O#5": "0.41 -0.71 -0.58", "O#6": "0.41 -0.36 0.64", "Si#7": "-0.22 0.35 0.21", "Si#8": "-0.24 0.20 -0.30", "Si#9": "-0.11 0.00 -0.10", "Si#10": "0.09 -0.01 -0.05"}, "changes_of_bonds_with_those_moves": {"P#1–O#4": 0.48, "P#1–O#5": 0.89, "P#1–O#6": -0.63}}], "light_atoms_in_r²SCAN": [{"atom": "H#2", "neighbours_Å": {"P#1": 1.402}, "principal_axes": [{"axis": "0.24 -0.90 0.36", "force_constant_eV/Å²": 21.5, "own_wavenumber_cm⁻¹": 2409, "quartiles_cm⁻¹": [2440, 2440, 2440]}, {"axis": "-0.31 0.28 0.91", "force_constant_eV/Å²": 7.24, "own_wavenumber_cm⁻¹": 1398, "quartiles_cm⁻¹": [1440, 1440, 1440]}, {"axis": "0.92 0.33 0.21", "force_constant_eV/Å²": 5.35, "own_wavenumber_cm⁻¹": 1201, "quartiles_cm⁻¹": [1260, 1260, 1260]}], "harmonic_zero_point_energy_saved_by_D_meV": 89}, {"atom": "P#1", "neighbours_Å": {"H#2": 1.402, "O#3": 1.6, "O#4": 1.604, "O#5": 1.633, "O#6": 1.669}, "principal_axes": [{"axis": "-0.78 0.63 0.05", "force_constant_eV/Å²": 51.8, "own_wavenumber_cm⁻¹": 674, "quartiles_cm⁻¹": [390, 610, 700]}, {"axis": "-0.25 -0.38 0.89", "force_constant_eV/Å²": 49.9, "own_wavenumber_cm⁻¹": 662, "quartiles_cm⁻¹": [280, 580, 800]}, {"axis": "0.58 0.68 0.45", "force_constant_eV/Å²": 48.0, "own_wavenumber_cm⁻¹": 649, "quartiles_cm⁻¹": [230, 610, 820]}]}], "bonds_by_method_Å": {"P#1–H#2": {"r²SCAN": 1.402, "HSE06": 1.402, "PBEsol": 1.418, "RPBE": 1.406}}, "host_crystal": {"primitive_cell_Å": ["4.9192 0.0000 0.0000", "-2.4596 4.2602 0.0000", "0.0000 0.0000 5.4160"], "supercell_matrices": {"72 sites": [[-1, -2, -1], [1, 2, -1], [2, 0, -1]]}}, "run_times": ["r²SCAN relaxation, force constants and local modes, in VASP, in the small cell (73 atoms): 3,831 s on 16 vCPUs (AMD EPYC).", "HSE06 relaxation and displacements, in VASP, in the small cell (73 atoms): 3,037 s on 16 vCPUs (AMD EPYC).", "PBEsol relaxation and displacements, in VASP, in the small cell (73 atoms): 646 s on 16 vCPUs (AMD EPYC).", "RPBE relaxation and displacements, in VASP, in the small cell (73 atoms): 591 s on 16 vCPUs (AMD EPYC).", "r²SCAN single point at another spin, in VASP, in the small cell (73 atoms): 151 s on 16 vCPUs (Intel Xeon)."]}